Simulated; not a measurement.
{"title": "Ordered monolayers of R–SH (R = biphenyl-4-yl) on bare anatase TiO₂(101)", "method": "Plane-wave PAW DFT in VASP 6.6.1, at 0 K with no vibrations. rev-vdW-DF2 relaxed the structures, and r²SCAN+rVV10, optB88-vdW and BEEF-vdW are single points on those. The three vdW-DFs use VASP's recommended PAW datasets at 500 eV, and r²SCAN+rVV10 harder ones at 600 eV. The single points have real-space projectors, a dipole correction and on a metal a finer mesh of k-points than the relaxations. Smearing is Gaussian, of 0.15 eV on a metal and otherwise 0.03, and energies are extrapolated to none. At each density, rigid molecules with extended chains were packed from random starts, the learned potential PET-MAD-S with D3 relaxed and varied the best of those, and DFT relaxed the lowest few. The free molecule is the lowest of up to four conformers, with its chain extended. A second search on the potential began from the lowest arrangements of the heads and their protons that it had found with ethyl tails. Where a layer seemed to lie too high it had a further start, which was built from a like layer with another tail or on a like face, or came from a longer search on the potential.", "known_errors": "This kind of calculation missed our marks against measured monolayers, each of which was compared at its measured density, or else at the one with the lowest energy per molecule. For 33 layers the change of work function was off by 0.5 to 0.6 eV (69 to 87%, by the functional), mostly too negative, which is about as poor as guessing one value. Only 8 of those were measured from a clean face, and there rev-vdW-DF2 was off by 0.4 eV (56%). The tilts of 22 were off by 23° (109%), mostly too large. The thicknesses of 13 were off by 18%, and the densities of 18 by 19%, both mostly too small. The energies are unchecked. A second, harder search of 55 random layers found a packing over 0.1 eV lower for 3 of them, by up to 0.3 eV (16%). It moved their changes of work function, which depend strongly on the packing, by about 0.14 eV (12%) on average, and by up to 1.6 eV. Finer k-points moved 16 layers' energies by at most 0.02 eV (0.3% on average). The layer is a perfect crystal with at most three molecules in its cell, on a flat face. So small a cell can space the heads unevenly, which overstates a layer's crowding. A real layer has disordered chains, domains and pinholes, and may rebuild the face, as thiolates do on Cu, Ag and Au by binding adatoms. The search started from the stated form of the head, with acidic protons free to move, so another form may be lower. No barrier to forming the layer, or to its falling apart, was calculated. The energies leave out the entropy that a gas loses on binding, and any solvent, so they don't by themselves say which density forms. ", "face": {"name": "bare anatase TiO₂(101)", "made": "The slab was cut from the bulk crystal, with 4 corrugated layers, of which the lowest is held. Its back is bare and relaxed. It keeps the lattice constants of r²SCAN+rVV10, and was relaxed again in each layer's own cell."}, "molecule": {"formula": "C₁₂H₁₀S", "smiles": "Sc1ccc(cc1)c1ccccc1", "R": "biphenyl-4-yl"}, "equation": "R–SH → RS* + H*", "notation": "* marks what is on the face, and a negative energy is downhill from the clean face and the gas. The H* is on one of the face's anions. A tilt is from the face's normal, and the thickness runs from the clean face's highest atom to each molecule's highest, both other than H, and is averaged over the cell's molecules. The change of work function is that of the vacuum level over the face, against that under the slab. It leaves out band bending.", "layers": [{"molecules_per_nm²": 5.17, "area_per_molecule_Å²": 19.3, "molecules_in_the_cell": 2, "k_points": "3×3", "energy_of_the_equation_per_molecule_eV": {"rev-vdW-DF2": -0.85, "r²SCAN+rVV10": -1.03, "optB88-vdW": -1.2, "BEEF-vdW": -0.09}, "energy_per_area_in_rev-vdW-DF2_eV_per_nm²": -4.4, "change_of_work_function_eV": {"rev-vdW-DF2": -1.31, "r²SCAN+rVV10": -1.24, "optB88-vdW": -1.31, "BEEF-vdW": -1.25}, "tilt_of_each_tail_degrees": [13, 15], "thickness_Å": 10.1, "each_molecule's_bonds_to_the_face_Å": ["S–Ti 2.77", "S–Ti 2.49"], "packings_relaxed_with_the_potential": 409, "DFT's_other_packings_above_it_eV_per_molecule": [0.02, 0.04, 0.08], "notes_on_the_results": {"doubts": ["Protons moved as it relaxed. In each cell the molecules have given 1 to the face, where by the equation they give 2. The values are of the relaxed structure."]}}, {"molecules_per_nm²": 3.45, "area_per_molecule_Å²": 29.0, "molecules_in_the_cell": 2, "k_points": "2×2", "energy_of_the_equation_per_molecule_eV": {"rev-vdW-DF2": -1.27, "r²SCAN+rVV10": -1.42, "optB88-vdW": -1.61, "BEEF-vdW": -0.81}, "energy_per_area_in_rev-vdW-DF2_eV_per_nm²": -4.4, "change_of_work_function_eV": {"rev-vdW-DF2": -0.91, "r²SCAN+rVV10": -0.84, "optB88-vdW": -0.92, "BEEF-vdW": -0.85}, "tilt_of_each_tail_degrees": [40, 49], "thickness_Å": 8.1, "each_molecule's_bonds_to_the_face_Å": ["S–Ti 2.41", "S–Ti 2.77"], "packings_relaxed_with_the_potential": 404, "DFT's_other_packings_above_it_eV_per_molecule": [0.06, 0.16], "notes_on_the_results": {"doubts": ["Protons moved as it relaxed. In each cell the molecules have given 1 to the face, where by the equation they give 2. The values are of the relaxed structure."]}}, {"molecules_per_nm²": 2.58, "area_per_molecule_Å²": 38.7, "molecules_in_the_cell": 1, "k_points": "3×3", "energy_of_the_equation_per_molecule_eV": {"rev-vdW-DF2": -1.46, "r²SCAN+rVV10": -1.6, "optB88-vdW": -1.81, "BEEF-vdW": -1.02}, "energy_per_area_in_rev-vdW-DF2_eV_per_nm²": -3.8, "change_of_work_function_eV": {"rev-vdW-DF2": -1.11, "r²SCAN+rVV10": -1.14, "optB88-vdW": -1.13, "BEEF-vdW": -1.1}, "tilt_of_each_tail_degrees": [56], "thickness_Å": 6.4, "each_molecule's_bonds_to_the_face_Å": ["S–Ti 2.76"], "packings_relaxed_with_the_potential": 179, "DFT's_other_packings_above_it_eV_per_molecule": [0.13, 0.2, 0.31], "doubts": ["Some of these results are doubtful; see the notes after them."], "notes_on_the_results": {"doubts": ["Protons moved as it relaxed. In each cell the molecules have given none to the face, where by the equation they give 1. The values are of the relaxed structure."]}}], "between_the_densities": {"molecules_per_nm²_with_the_lowest_energy_per_molecule": {"rev-vdW-DF2": 2.58, "r²SCAN+rVV10": 2.58, "optB88-vdW": 2.58, "BEEF-vdW": 2.58}, "one_density_is_within_0.05_eV_of_the_lowest_in_every_method": true, "energy_of_each_added_molecule_eV": {"from 2.58 to 3.45 per nm²": {"rev-vdW-DF2": -0.7, "r²SCAN+rVV10": -0.9, "optB88-vdW": -1.0, "BEEF-vdW": -0.2}, "from 3.45 to 5.17 per nm²": {"rev-vdW-DF2": 0.0, "r²SCAN+rVV10": -0.2, "optB88-vdW": -0.4, "BEEF-vdW": 1.3}}, "note": "An added molecule's energy is a small difference between two layers, which magnifies their errors several times."}, "structure_of_one_layer": {"molecules_per_nm²": 5.17, "cell_Å": [[1.888, 5.124, 0.0], [-7.55, 0.0, 0.0], [0.0, 0.0, 42.0]], "atoms_Å": ["O -3.78 1.53 1.00 held", "Ti -3.78 3.12 1.88 held", "O -5.66 3.63 1.66 held", "O -3.78 5.08 2.40 held", "Ti -3.78 0.34 2.41 held", "O -3.78 2.17 3.38 held", "O -5.66 5.03 4.48", "Ti -0.00 1.65 5.33", "O -5.66 2.07 5.40", "O -0.00 3.56 5.98", "Ti -5.66 3.94 6.06", "O -0.01 0.63 6.89", "O -5.68 3.55 8.03", "Ti -0.01 0.22 8.85", "O -5.67 0.61 8.92", "O -0.01 2.10 9.55", "Ti -5.67 2.49 9.62", "O -5.65 4.29 10.42", "O -5.67 2.08 11.55", "Ti -5.64 3.92 12.40", "O 0.00 4.35 12.48", "O 0.02 0.66 13.13", "Ti -5.66 1.16 13.16", "O -5.66 2.82 13.93", "O -0.00 1.53 1.00 held", "Ti -0.00 3.12 1.88 held", "O -1.89 3.63 1.66 held", "O -0.00 5.08 2.40 held", "Ti -0.00 0.34 2.41 held", "O -0.00 2.17 3.38 held", "O -1.89 5.03 4.48", "Ti -3.78 1.65 5.32", "O -1.89 2.07 5.39", "O -3.78 3.57 5.98", "Ti -1.89 3.93 6.08", "O -3.77 0.63 6.89", "O -1.89 3.55 8.05", "Ti -3.78 0.22 8.81", "O -1.90 0.61 8.95", "O -3.78 2.10 9.52", "Ti -1.90 2.46 9.68", "O -1.88 4.31 10.43", "O -1.94 2.12 11.63", "Ti -1.91 3.96 12.32", "O -3.76 4.28 12.51", "O -3.79 0.67 13.16", "Ti -1.88 1.03 13.27", "O -1.78 2.84 14.02", "S -5.65 -0.11 15.63", "C -6.14 0.59 17.19", "C -5.53 1.72 17.71", "C -5.72 2.06 19.06", "C -6.55 1.31 19.90", "C -7.22 0.23 19.31", "C -7.03 -0.13 17.99", "C -6.70 1.57 21.34", "C -6.80 0.51 22.25", "C -6.91 0.72 23.62", "C -6.96 2.01 24.13", "C -6.88 3.08 23.25", "C -6.75 2.87 21.88", "H -4.84 2.30 17.09", "H -5.16 2.89 19.48", "H -7.94 -0.33 19.90", "H -7.57 -0.98 17.57", "H -6.75 -0.51 21.87", "H -6.94 -0.14 24.29", "H -7.05 2.18 25.21", "H -6.94 4.10 23.62", "H -6.72 3.72 21.20", "S -1.84 -0.22 15.43", "C -2.34 0.38 16.99", "C -2.57 -0.59 17.98", "C -2.80 -0.24 19.29", "C -2.81 1.11 19.71", "C -2.62 2.07 18.71", "C -2.39 1.73 17.37", "C -2.98 1.47 21.14", "C -3.04 2.80 21.58", "C -3.11 3.11 22.94", "C -3.17 2.11 23.90", "C -3.15 0.78 23.49", "C -3.05 0.47 22.13", "H -2.49 -1.65 17.71", "H -2.94 -1.04 20.02", "H -2.68 3.13 18.95", "H -2.27 2.52 16.63", "H -3.03 3.62 20.86", "H -3.13 4.15 23.24", "H -3.23 2.36 24.96", "H -3.20 -0.03 24.22", "H -3.02 -0.58 21.86", "H -6.81 -0.79 15.40", "H -1.20 3.30 14.71"]}, "run_times": ["rev-vdW-DF2 relaxation of a molecule in VASP, with the learned potential PET-MAD-S choosing the steps (23 atoms): 359 s on 32 vCPUs (AMD EPYC).", "single points of a molecule in VASP, in rev-vdW-DF2, optB88-vdW, BEEF-vdW (23 atoms): 350 s on 32 vCPUs (AMD EPYC).", "single points of a molecule in VASP, in r²SCAN+rVV10 (23 atoms): 216 s on 32 vCPUs (Intel Xeon).", "search over packings with the learned potential PET-MAD-S and D3, 13 runs (66 to 118 atoms): 460 to 1,352 s each on 32 vCPUs (AMD EPYC, Intel Xeon).", "rev-vdW-DF2 relaxation in VASP, with the learned potential PET-MAD-S choosing the steps, 14 runs (71 to 118 atoms): 449 to 4,525 s each on 32 vCPUs (AMD EPYC, Intel Xeon).", "rev-vdW-DF2 relaxation in VASP, with the learned potential PET-MAD-S choosing the steps, 3 runs (48 atoms): 453 to 1,068 s each on 16 vCPUs (AMD EPYC).", "single points in VASP, in rev-vdW-DF2, optB88-vdW, BEEF-vdW, 4 runs (71 to 118 atoms): 395 to 1,004 s each on 32 vCPUs (AMD EPYC, Intel Xeon).", "single points in VASP, in r²SCAN+rVV10, 5 runs (48 to 118 atoms): 852 to 1,454 s each on 32 vCPUs (AMD EPYC, Intel Xeon).", "single points in VASP, in rev-vdW-DF2, with spin, 3 runs (71 to 118 atoms): 540 to 736 s each on 32 vCPUs (AMD EPYC).", "single points in VASP, in rev-vdW-DF2, optB88-vdW, BEEF-vdW (48 atoms): 665 s on 16 vCPUs (Intel Xeon).", "search over packings with the learned potential PET-MAD-S and D3, 6 runs (57 to 71 atoms): 219 to 399 s each on 16 vCPUs (AMD EPYC, Intel Xeon)."]}